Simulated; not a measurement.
{"formula": "InSiTe", "space_group": "R-3m", "property": "phonon spectrum", "method": {"name": "harmonic phonons by finite displacements in r²SCAN+rVV10", "program": "The DFT code for the forces and phonopy 4.13 for the interpolation, with our own scripts for the force constants and sums", "known_error": "In our tests of r²SCAN on insulators without moments, the highest optical frequency at Γ, without any longitudinal shift, was typically 1.3% from the measured one (91 crystals) and the entropy at 298 K 1.2% (62), with nine in ten within about 6 and 4%, but one soft polar mode was 30% too low."}, "notes": ["The force constants are from frozen waves at 4 distinct wavevectors, on a superlattice that is at least 8 Å across.", "The LO–TO splitting is from Born charges and ε∞ found by perturbation theory with r²SCAN.", "The sums over the modes are given whether or not the crystal survives to each temperature, and leave out anharmonicity and thermal expansion.", "An instability between the calculated wavevectors could be missed, as could a weak one to a uniform strain.", "The Debye temperature is that of a Debye spectrum with the same mean frequency, and can lie far from the usual one, which rests on the sound waves.", "The dispersion's lines are in the reciprocal axes of the conventional cell, and run from Γ up to the wave that doubles the primitive cell. A point with * is interpolated, which is least sure for the lowest branches, and can make a real mode imaginary. At ζ = 0 the longitudinal modes have their shift for that direction. On a superlattice under 10 Å across, a low mode with * can be off by half or more, as one was in our test of HfVGe.", "Wavevectors q are in the reciprocal axes of the conventional cell.", "The values leave out spin–orbit coupling.", "The remaining notes are on the crystal's structure and ground state.", "Without spin–orbit coupling, a narrow gap in r²SCAN+rVV10 of a compound of Sb, Te, Hg or Tl can be too wide as well as too narrow.", "With spin–orbit coupling a gap in r²SCAN+rVV10 is usually too narrow, so it needn't be nearer the real one than the gap without."], "caution": "Some of these results are doubtful; see the notes after them.", "structure": {"cell": {"a": 4.104, "c": 36.788}, "sites": [["In", "6c", 0, 0, 0.2463], ["Si", "6c", 0, 0, 0.1761], ["Te", "6c", 0, 0, 0.3799]], "relaxed_in": "r²SCAN+rVV10", "starting_structure": "a guess, made by putting other elements into a structure that a learned potential had relaxed, and scaling its cell"}, "values": {"has_imaginary_modes": false, "highest_frequency_cm-1": 420, "optical_frequencies_at_gamma_cm-1": [34, 34, 73, 76, 76, 148, 148, 149, 149, 162, 192, 288, 405, 420, 420], "frequencies_at_zone_boundary_cm-1": {"q = (0, 0, 3/2)": [16, 16, 27, 30, 30, 67, 76, 76, 148, 148, 149, 149, 164, 193, 289, 405, 420, 420], "q = (0, 1/2, 1)": [41, 47, 49, 62, 73, 77, 145, 153, 154, 167, 169, 170, 174, 295, 297, 341, 373, 384], "q = (1/2, 0, 1/2)": [43, 45, 47, 56, 76, 78, 145, 153, 154, 166, 168, 172, 173, 295, 298, 341, 373, 384]}, "dispersion_cm-1": {"(ζ, 0, 0)": {"ζ = 0": [0, 0, 0, 34, 34, 73, 76, 76, 148, 149, 149, 162, 164, 192, 288, 405, 420, 420], "ζ = 3/8*": [40, 43, 46, 59, 64, 84, 134, 152, 154, 163, 166, 172, 175, 252, 303, 361, 381, 391], "ζ = 3/4*": [34, 37, 38, 48, 61, 77, 110, 151, 151, 157, 165, 168, 172, 195, 296, 385, 399, 405], "ζ = 9/8*": [21, 25, 34, 38, 47, 65, 86, 116, 149, 150, 154, 158, 166, 189, 290, 401, 414, 416], "ζ = 3/2": [41, 47, 49, 62, 73, 77, 145, 153, 154, 167, 169, 170, 174, 295, 297, 341, 373, 384]}, "(ζ, ζ, 0)": {"ζ = 0": [0, 0, 0, 34, 34, 73, 76, 76, 148, 149, 149, 162, 164, 192, 288, 405, 420, 420], "ζ = 1/6*": [34, 48, 49, 51, 58, 75, 130, 153, 155, 158, 166, 168, 172, 205, 298, 380, 394, 398], "ζ = 1/4*": [43, 44, 52, 67, 73, 74, 157, 162, 163, 165, 166, 170, 186, 255, 301, 364, 365, 380], "ζ = 1/3*": [43, 44, 57, 57, 81, 81, 162, 162, 163, 165, 167, 167, 221, 281, 281, 359, 359, 366], "ζ = 1/2": [41, 47, 49, 62, 73, 77, 145, 153, 154, 167, 169, 170, 174, 295, 297, 341, 373, 384]}, "(0, 0, ζ)": {"ζ = 0": [0, 0, 0, 34, 34, 73, 76, 76, 148, 148, 149, 149, 164, 192, 289, 405, 420, 420], "ζ = 3/8*": [5, 5, 10, 34, 34, 73, 76, 76, 148, 148, 149, 149, 164, 192, 289, 405, 420, 420], "ζ = 3/4*": [10, 10, 18, 32, 32, 71, 76, 76, 148, 148, 149, 149, 164, 192, 289, 405, 420, 420], "ζ = 9/8*": [14, 14, 25, 31, 31, 68, 76, 76, 148, 148, 149, 149, 164, 193, 289, 405, 420, 420], "ζ = 3/2": [16, 16, 27, 30, 30, 67, 76, 76, 148, 148, 149, 149, 164, 193, 289, 405, 420, 420]}}, "density_of_states": {"bin_width_cm-1": 25, "percent_of_modes": [1, 15, 12, 5, 1, 3, 32, 3, 1, 1, 1, 5, 2, 1, 5, 7, 3]}, "mean_frequency_cm-1": 173, "mean_frequency_by_element_cm-1": {"In": 120, "Si": 290, "Te": 107}, "debye_temperature_of_the_mean_frequency_K": 331, "widest_gap_cm-1": 37, "branch_groups": [{"branches": 15, "range_cm-1": [0, 304], "kinetic_energy_percent": {"Te": 40, "In": 40, "Si": 20}}, {"branches": 3, "range_cm-1": [341, 420], "kinetic_energy_percent": {"Si": 98}}], "zero_point_energy_meV_per_atom": 32.1, "vibrational_free_energy_meV_per_atom": {"50 K": 31, "100 K": 25, "200 K": 2, "298 K": -31, "600 K": -176, "1000 K": -428}, "vibrational_entropy_J_per_K_mol_atoms": {"50 K": 6.7, "100 K": 15.3, "200 K": 28.2, "298 K": 37.1, "600 K": 53.8, "1000 K": 66.4}, "isochoric_heat_capacity_J_per_K_mol_atoms": {"50 K": 9.1, "100 K": 15.7, "200 K": 21.3, "298 K": 23.1, "600 K": 24.4, "1000 K": 24.8}, "isochoric_specific_heat_at_298_K_J_per_g_K": 0.256, "mean_on_site_force_constant_N_per_m": {"In": 133, "Si": 159, "Te": 111}, "rms_displacement_along_one_axis_at_298_K_Å": {"In": 0.128, "Si": 0.109, "Te": 0.127}, "rms_displacement_along_one_axis_at_0_K_Å": {"In": 0.043, "Si": 0.053, "Te": 0.043}, "rms_displacement_by_axis_at_298_K_Å": {"In": {"c": 0.126, "perpendicular to c": 0.129}, "Si": {"c": 0.118, "perpendicular to c": 0.105}, "Te": {"c": 0.14, "perpendicular to c": 0.119}}}, "ground_state": {"method": "r²SCAN+rVV10", "program": "dft", "energy_above_hull_meV_per_atom": 100, "magnetic_order": "none"}, "notes_on_the_results": {"notes": ["The optical frequencies at Γ are without the shift of the longitudinal modes, which takes none above the highest.", "The zone's boundary is listed only where a wave doubles the cell. The softest mode there has 46% of its kinetic energy on Te, 43% on In and 11% on Si, and moves the atoms mostly perpendicular to c.", "The displacements are rough, since they rest on long waves that slide layers, chains or molecules past one another.", "The remaining notes are on the crystal's structure and ground state.", "The crystal's relaxation moved far from the starting structure."]}, "run_times": {"this_property": ["r²SCAN+rVV10 single point (6 atoms, 392 k-points): 13 s on 4 vCPUs (AMD EPYC).", "r²SCAN+rVV10 single point, 22 runs: from 12 s (6 atoms, 392 k-points) to 35 s (12 atoms, 196 k-points) on 16 vCPUs (AMD EPYC), summing to 8.7 min.", "r²SCAN DFPT permittivity and Born charges with their ground state (6 atoms, 256 k-points, further k-points of its own for the field's response): 61 s on 16 vCPUs (AMD EPYC).", "phonopy, phonon spectrum and thermal properties from given force constants (6 atoms): 3 s on 4 vCPUs (AMD EPYC).", "phonopy, phonon density of states from given force constants (6 atoms): 1 s on 4 vCPUs (AMD EPYC).", "phonopy, phonon dispersion from given force constants (6 atoms): 2 s on 4 vCPUs (AMD EPYC).", "Together these used 2.6 vCPU-hours."]}}